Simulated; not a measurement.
{"material": "P-4m2 AlGaAs₂(112) [zincblende (110)] on I4/m CsAgO(110)", "family": "junctions of semiconductors and insulators", "design": {"substrate": "CsAgO", "film": "AlGaAs2", "fit": 1}, "method": "One abrupt interface between two stoichiometric slabs in vacuum, at 0 K, with the film strained to the substrate. Indices are on the axes of each space group's standard setting. Each crystal was relaxed beforehand in r²SCAN+rVV10 in VASP. The learned potential PET-MAD ranked its faces and endings, and with D3 chose the arrangement, and but for magnetic metals and some other magnets set the film's thinning and inner displacements and each slab's far face, which DFT holds as they are. r²SCAN+rVV10 in our DFT code (PAW, 480 eV, dipole correction) relaxed up to 6 Å on each side of the interface, and the same atoms of each slab alone, for up to three pairs of endings. The values are those of the pair with the highest work of separation less the cost of its two cuts, which is the potential's less what the bare slabs gain in DFT. Band edges are those of the unstrained bulk crystals in HSE06, plus any spin–orbit shift from r²SCAN in VASP, lined up by the atoms' potentials in each slab's middle, and followed to the interface along any field there.", "check_against_measurements": {"summary": "The valence offsets were compared with published measurements on 103 pairs, whatever face was measured, and the conduction offsets on 40, many of them derived from measured gaps. They were 0.91 and 0.93 eV off (root mean square). Half of the valence offsets were within 0.38 eV, but 19 missed by over 1 eV, and the worst by 3.9 eV. Sorted afterwards, those with a face that is said to be made neutral by a partly filled plane, or with a warning of a field, did no better than predicting no change, and those with a gap of over 6 eV were about 1.2 eV off. The work and the dipole are unchecked. About a fifth of the library was added after this comparison: most of its magnets, ordered alloys and semimetals, every crystal of over 24 atoms, and those with Pr, Nd or a noble gas.", "properties": {"valence offset": {"bar": "missed, with a mean error in a change of 0.92 eV, against a bar of 0.35 and 1.76 for predicting no change", "least_change_taken_as_resolved": "0.95 eV"}, "conduction offset": {"bar": "missed, with a mean error in a change of 0.70 eV, against a bar of 0.35 and 1.42 for predicting no change", "least_change_taken_as_resolved": "0.95 eV"}}}, "known_limit": "Our DFT code often warns that a k-mesh, which is shifted off Γ, lacks the crystal's symmetry. For 107 bulk crystals with that warning, the HSE06 gaps were within 0.1 eV of VASP's. Its effect on the slabs is untested.", "warnings": ["AlGaAs₂ is a small ordered cell, which stands for a crystal whose mixed atoms are usually disordered. Its gap and band edges may differ from a random one's by a few tenths of an eV.", "Nothing tests how far the two crystals would react in time, or whether this interface could be grown. Other faces, endings or oxygen contents can give very different values."], "substrate": {"formula": "CsAgO", "space_group": "I4/m", "lattice_lengths_A": [10.12, 10.12, 6.149], "face": "(110)", "cells_in_the_ending": 1, "outer_planes_before_relaxing": "Cs₂AgO₂, Ag₂ at 2.2 Å", "on_the_relaxed_bare_face": "each element's outermost atom lies at a depth of 0.0 Å for Cs, 0.3 Å for Ag and 0.3 Å for O", "hse06_gap_eV": 2.73, "r2scan_rvv10_gap_without_spin_orbit_coupling_eV": 1.8, "spin_orbit_coupling_included": true, "bare_ionisation_energy_eV": 3.79, "bare_electron_affinity_eV": 1.06}, "film": {"formula": "AlGaAs2", "space_group": "P-4m2", "lattice_lengths_A": [3.996, 3.996, 5.672], "face": "(112)", "cells_in_the_ending": 1, "outer_planes_before_relaxing": "AlGaAs₂, AlGaAs₂ at 2.0 Å", "on_the_relaxed_bare_face": "each element's outermost atom lies at a depth of 0.0 Å for As, 0.7 Å for Ga and 0.7 Å for Al", "note": "The lattice lengths are the unstrained crystal's, and the bare levels the strained film's.", "hse06_gap_eV": 1.75, "r2scan_rvv10_gap_without_spin_orbit_coupling_eV": 1.46, "spin_orbit_coupling_included": true, "bare_ionisation_energy_eV": 5.41, "bare_electron_affinity_eV": 3.66}, "fit": "3 cells of AlGaAs₂(112) on 3 of CsAgO(110), with [11-1] along [1-1-1], in 132.0 Å² and 240 atoms; the film is strained by +0.7% and −3.4% in the plane and +0.6% along its normal", "values": {"valence_offset_eV": -0.08, "conduction_offset_eV": -1.06, "work_of_separation_J_per_m2": 0.3, "shortest_distance_across_A": 3.01, "interface_dipole_eV": 1.54, "alignment": "between types I and II, as the two valence edges are nearly level"}, "standard_errors": {}, "definitions": {"valence_offset_eV": "The film's valence edge less the substrate's.", "conduction_offset_eV": "The film's conduction edge less the substrate's.", "work_of_separation_J_per_m2": "The energy to part the interface into two relaxed slabs, with the film still strained.", "shortest_distance_across_A": "The shortest distance between an atom of the substrate and one of the film.", "interface_dipole_eV": "How far joining raises the film's levels against the substrate's, from where a common vacuum level puts them."}, "search": ["the learned potential PET-MAD, with D3's dispersion, relaxed 32 placings, and has a work of separation of 0.35 J/m² for this one", "CsAgO ends, before relaxing and in one cell of its face, in Cs₂AgO₂, Ag₂ at 2.2 Å", "AlGaAs₂ ends, before relaxing and in one cell of its face, in AlGaAs₂, AlGaAs₂ at 2.0 Å", "AlGaAs₂'s indices are on its ordered cell's axes, and its (112) is the (110) face of its parent zincblende"], "other_endings": [], "bonding": "shortest distance across 3.01 Å (Al–Ag, the film's atom first); contacts within 1.17 times their covalent radii and 0.7 Å of both atoms' shortest: Al–Ag 0.8 per nm² at 3.01 Å, As–Cs 6.1 per nm² at 3.48–4.08 Å, Ga–Cs 0.8 per nm² at 3.99 Å, Al–Cs 0.8 per nm² at 4.11 Å", "structure": {"cell_A": [[-3.075, 7.156, 0.0], [-15.373, -7.156, 0.0], [0.0, 0.0, 56.0]], "symbols": "Cs Cs O Ag O Ag Ag O Ag O Cs Cs Cs Cs O Ag O Ag Ag O Ag O Cs Cs Cs Cs O Ag O Ag Ag O Ag O Cs Cs Cs Cs O Ag O Ag Ag O Ag O Cs Cs Cs Cs O Ag O Ag Ag O Ag O Cs Cs Cs Cs O Ag O Ag Ag O Ag O Cs Cs Cs Cs O Ag O Ag Ag O Ag O Cs Cs Cs Cs O Ag O Ag Ag O Ag O Cs Cs Cs Cs O Ag O Ag Ag O Ag O Cs Cs As Ga Al As As Ga Al As As Ga Al As As Ga Al As As Ga Al As As Ga Al As As Ga Al As As Ga Al As As Ga Al As As Ga Al As As Ga Al As As Ga Al As As Ga Al As As Ga Al As As Ga Al As As Ga Al As As Ga Al As As Ga Al As As Ga Al As As Ga Al As As Ga Al As As Ga Al As As Ga Al As As Ga Al As As Ga Al As As Ga Al As As Ga Al As As Ga Al As As Ga Al As As Ga Al As As Ga Al As As Ga Al As As Ga Al As", "substrate_atoms": 108, "positions_from_the_learned_potential_A": [[-6.15, 2.29, 6.64], [-6.14, -2.27, 6.65], [-9.23, 2.06, 7.01], [-3.07, 0.01, 6.99], [-6.14, 5.11, 7.02], [-9.22, 2.07, 9.06], [-6.15, 5.1, 9.07], [-9.22, 2.05, 11.1], [-9.22, 0.01, 11.11], [-6.15, 5.12, 11.12], [-6.15, 2.17, 11.22], [-6.15, -2.16, 11.23], [-9.22, 2.16, 14.05], [-6.15, 4.99, 14.06], [-6.15, 2.04, 14.16], [-6.15, -0.01, 14.17], [-6.15, -2.05, 14.18], [-6.15, 2.05, 16.21], [-6.15, -2.05, 16.23], [-6.15, 2.05, 18.26], [-6.15, 0.01, 18.27], [-6.15, -2.04, 18.27], [-9.22, 2.17, 18.38], [-6.15, 5.0, 18.39], [-6.15, 2.16, 21.21], [-6.15, -2.17, 21.21], [-9.23, 2.04, 21.27], [-3.08, 0.01, 21.29], [-6.14, 5.13, 21.3], [-9.22, 2.06, 23.32], [-6.09, 5.16, 23.35], [-9.19, 2.13, 25.34], [-9.16, 0.08, 25.46], [-6.04, 5.21, 25.38], [-6.08, 2.42, 25.98], [-6.06, -2.12, 25.41], [-15.37, -4.86, 6.64], [-3.07, 4.88, 6.65], [-3.08, 2.06, 7.01], [-15.37, 0.01, 6.99], [-15.37, -2.05, 7.02], [-3.07, 2.07, 9.06], [-15.37, -2.05, 9.07], [-3.07, 2.05, 11.1], [-3.07, 0.01, 11.11], [-15.37, -2.04, 11.12], [-15.37, -4.99, 11.22], [-3.07, 5.0, 11.23], [-3.07, 2.16, 14.05], [-15.37, -2.17, 14.06], [-15.37, -5.12, 14.16], [-3.07, 7.15, 14.17], [-3.07, 5.1, 14.18], [-15.37, -5.11, 16.21], [-3.07, 5.11, 16.23], [-15.37, -5.1, 18.26], [-15.37, -7.15, 18.27], [-3.07, 5.12, 18.27], [-3.07, 2.17, 18.38], [-15.37, -2.16, 18.39], [-15.37, -5.0, 21.21], [-3.07, 4.99, 21.21], [-3.09, 2.06, 21.28], [-15.38, -0.01, 21.29], [-15.38, -2.06, 21.29], [-3.07, 2.09, 23.33], [-15.33, -2.04, 23.35], [-3.04, 2.15, 25.35], [-3.0, 0.1, 25.46], [-15.28, -2.02, 25.37], [-15.4, -4.76, 26.14], [-3.0, 5.05, 25.59], [-12.29, 2.29, 6.64], [-12.29, -2.27, 6.65], [-12.3, -5.09, 7.01], [-9.22, 0.01, 6.99], [-9.22, -2.05, 7.02], [-12.3, -5.08, 9.06], [-9.22, -2.05, 9.07], [-12.3, -5.1, 11.1], [-15.37, 0.01, 11.11], [-9.22, -2.04, 11.12], [-12.3, 2.17, 11.22], [-12.3, -2.16, 11.23], [-12.3, -5.0, 14.05], [-9.22, -2.17, 14.06], [-12.3, 2.04, 14.16], [-12.3, -0.01, 14.17], [-12.3, -2.05, 14.18], [-12.3, 2.05, 16.21], [-12.3, -2.05, 16.23], [-12.3, 2.05, 18.26], [-12.3, 0.01, 18.27], [-12.3, -2.04, 18.27], [-12.3, -4.99, 18.38], [-9.22, -2.16, 18.39], [-12.3, 2.16, 21.21], [-12.3, -2.17, 21.21], [-12.31, -5.12, 21.28], [-9.23, 0.0, 21.28], [-9.22, -2.04, 21.3], [-12.29, -5.13, 23.34], [-9.19, -2.01, 23.36], [-12.26, -5.11, 25.36], [-15.3, 0.02, 25.47], [-9.14, -1.97, 25.38], [-12.2, 2.41, 26.06], [-12.2, -2.28, 25.59], [-8.22, 1.07, 49.36], [-4.98, 4.75, 48.66], [-3.44, 1.18, 48.68], [-6.71, -2.53, 49.36], [-5.07, 0.39, 47.09], [-7.17, 1.59, 47.19], [-5.64, -1.98, 47.22], [-6.63, 3.98, 47.07], [-6.84, -2.57, 45.12], [-3.81, 1.01, 45.08], [-5.36, 4.6, 45.08], [-8.4, 1.02, 45.11], [-6.61, 3.98, 43.08], [-5.62, -1.97, 43.08], [-7.17, 1.61, 43.09], [-5.09, 0.41, 43.09], [-8.41, 1.01, 41.07], [-5.37, 4.59, 41.07], [-3.84, 1.02, 41.08], [-6.88, -2.57, 41.07], [-5.08, 0.42, 39.06], [-7.17, 1.62, 39.05], [-5.64, -1.95, 39.06], [-6.63, 4.0, 39.06], [-6.88, -2.56, 37.04], [-3.84, 1.03, 37.04], [-5.38, 4.61, 37.05], [-8.43, 1.02, 37.04], [-6.62, 4.01, 35.03], [-5.63, -1.94, 35.03], [-7.18, 1.64, 35.03], [-5.1, 0.43, 35.03], [-8.4, 1.02, 33.0], [-5.36, 4.62, 33.05], [-3.84, 1.03, 33.05], [-6.86, -2.54, 33.0], [-5.08, 0.39, 31.02], [-7.19, 1.59, 30.92], [-5.63, -1.99, 30.94], [-6.62, 3.97, 31.03], [-6.73, -2.56, 28.83], [-3.46, 1.13, 29.44], [-4.98, 4.73, 29.46], [-8.25, 1.01, 28.72], [-13.35, -1.31, 49.36], [-10.1, 2.36, 48.66], [-8.57, -1.2, 48.68], [-11.83, -4.91, 49.36], [-10.2, -2.0, 47.09], [-12.29, -0.8, 47.19], [-10.77, -4.36, 47.22], [-11.75, 1.59, 47.07], [-11.96, -4.95, 45.12], [-8.94, -1.37, 45.08], [-10.49, 2.22, 45.08], [-13.52, -1.37, 45.11], [-11.74, 1.6, 43.08], [-10.75, -4.36, 43.08], [-12.29, -0.77, 43.09], [-10.21, -1.98, 43.09], [-13.53, -1.38, 41.07], [-10.49, 2.21, 41.07], [-8.97, -1.36, 41.08], [-12.01, -4.95, 41.07], [-10.2, -1.97, 39.06], [-12.29, -0.77, 39.05], [-10.76, -4.34, 39.06], [-11.76, 1.61, 39.06], [-12.0, -4.94, 37.04], [-8.96, -1.36, 37.04], [-10.51, 2.23, 37.05], [-13.55, -1.36, 37.04], [-11.75, 1.62, 35.03], [-10.76, -4.33, 35.03], [-12.31, -0.75, 35.03], [-10.22, -1.95, 35.03], [-13.53, -1.37, 33.01], [-10.48, 2.24, 33.06], [-8.96, -1.35, 33.05], [-11.99, -4.93, 32.99], [-10.23, -1.99, 31.04], [-12.31, -0.76, 30.98], [-10.79, -4.36, 30.92], [-11.77, 1.61, 31.05], [-11.87, -4.84, 28.74], [-8.61, -1.23, 29.46], [-10.08, 2.32, 29.51], [-13.37, -1.26, 28.81], [-3.1, 3.46, 49.36], [-15.23, -0.02, 48.66], [-13.69, -3.59, 48.68], [-1.58, -0.14, 49.36], [-15.32, -4.38, 47.09], [-2.04, 3.97, 47.19], [-0.52, 0.41, 47.22], [-16.88, -0.79, 47.07], [-1.71, -0.18, 45.12], [-14.06, -3.76, 45.08], [-15.61, -0.17, 45.08], [-3.27, 3.4, 45.11], [-16.86, -0.79, 43.08], [-0.5, 0.41, 43.08], [-2.05, 4.0, 43.09], [-15.34, -4.36, 43.09], [-3.28, 3.39, 41.07], [-15.62, -0.18, 41.07], [-14.09, -3.75, 41.08], [-1.76, -0.18, 41.07], [-15.33, -4.35, 39.06], [-2.04, 4.01, 39.05], [-0.51, 0.43, 39.06], [-16.88, -0.77, 39.06], [-1.75, -0.17, 37.04], [-14.09, -3.74, 37.04], [-15.63, -0.16, 37.05], [-3.3, 3.41, 37.04], [-16.87, -0.76, 35.03], [-0.51, 0.44, 35.03], [-2.06, 4.02, 35.03], [-15.35, -4.34, 35.03], [-3.27, 3.41, 33.0], [-15.61, -0.15, 33.04], [-14.09, -3.74, 33.05], [-1.74, -0.15, 32.98], [-15.35, -4.36, 31.03], [-2.06, 4.01, 30.95], [-0.53, 0.41, 30.9], [-16.88, -0.76, 31.0], [-1.59, -0.16, 28.73], [-13.71, -3.52, 29.5], [-15.28, 0.03, 29.38], [-3.11, 3.41, 28.78]], "relaxed_positions_A": [[-6.15, 2.29, 6.64], [-6.14, -2.27, 6.65], [-9.23, 2.06, 7.01], [-3.07, 0.01, 6.99], [-6.14, 5.11, 7.02], [-9.22, 2.07, 9.06], [-6.15, 5.1, 9.07], [-9.22, 2.05, 11.1], [-9.22, 0.01, 11.11], [-6.15, 5.12, 11.12], [-6.15, 2.17, 11.22], [-6.15, -2.16, 11.23], [-9.22, 2.16, 14.05], [-6.15, 4.99, 14.06], [-6.15, 2.04, 14.16], [-6.15, -0.01, 14.17], [-6.15, -2.05, 14.18], [-6.15, 2.05, 16.21], [-6.15, -2.05, 16.23], [-6.15, 2.05, 18.26], [-6.15, 0.01, 18.27], [-6.15, -2.04, 18.27], [-9.22, 2.17, 18.38], [-6.15, 5.0, 18.39], [-6.15, 2.16, 21.21], [-6.15, -2.17, 21.21], [-9.23, 2.04, 21.31], [-3.07, 0.01, 21.33], [-6.14, 5.12, 21.36], [-9.24, 2.03, 23.37], [-6.12, 5.17, 23.41], [-9.26, 2.1, 25.4], [-9.21, 0.05, 25.51], [-6.12, 5.21, 25.45], [-6.16, 2.39, 25.8], [-6.1, -2.13, 25.31], [-15.37, -4.86, 6.64], [-3.07, 4.88, 6.65], [-3.08, 2.06, 7.01], [-15.37, 0.01, 6.99], [-15.37, -2.05, 7.02], [-3.07, 2.07, 9.06], [-15.37, -2.05, 9.07], [-3.07, 2.05, 11.1], [-3.07, 0.01, 11.11], [-15.37, -2.04, 11.12], [-15.37, -4.99, 11.22], [-3.07, 5.0, 11.23], [-3.07, 2.16, 14.05], [-15.37, -2.17, 14.06], [-15.37, -5.12, 14.16], [-3.07, 7.15, 14.17], [-3.07, 5.1, 14.18], [-15.37, -5.11, 16.21], [-3.07, 5.11, 16.23], [-15.37, -5.1, 18.26], [-15.37, -7.15, 18.27], [-3.07, 5.12, 18.27], [-3.07, 2.17, 18.38], [-15.37, -2.16, 18.39], [-15.37, -5.0, 21.21], [-3.07, 4.99, 21.21], [-3.07, 2.05, 21.32], [-15.37, -0.02, 21.42], [-15.36, -2.06, 21.49], [-3.09, 2.06, 23.37], [-15.35, -1.98, 23.55], [-3.12, 2.15, 25.41], [-3.1, 0.1, 25.51], [-15.35, -2.03, 25.61], [-15.49, -4.8, 26.04], [-3.1, 5.04, 25.46], [-12.29, 2.29, 6.64], [-12.29, -2.27, 6.65], [-12.3, -5.09, 7.01], [-9.22, 0.01, 6.99], [-9.22, -2.05, 7.02], [-12.3, -5.08, 9.06], [-9.22, -2.05, 9.07], [-12.3, -5.1, 11.1], [-15.37, 0.01, 11.11], [-9.22, -2.04, 11.12], [-12.3, 2.17, 11.22], [-12.3, -2.16, 11.23], [-12.3, -5.0, 14.05], [-9.22, -2.17, 14.06], [-12.3, 2.04, 14.16], [-12.3, -0.01, 14.17], [-12.3, -2.05, 14.18], [-12.3, 2.05, 16.21], [-12.3, -2.05, 16.23], [-12.3, 2.05, 18.26], [-12.3, 0.01, 18.27], [-12.3, -2.04, 18.27], [-12.3, -4.99, 18.38], [-9.22, -2.16, 18.39], [-12.3, 2.16, 21.21], [-12.3, -2.17, 21.21], [-12.3, -5.14, 21.43], [-9.23, -0.01, 21.33], [-9.23, -2.05, 21.36], [-12.36, -5.23, 23.49], [-9.21, -2.0, 23.41], [-12.43, -5.18, 25.53], [-15.45, -0.02, 25.81], [-9.18, -2.0, 25.46], [-12.25, 2.35, 25.89], [-12.22, -2.31, 25.5], [-8.18, 1.08, 49.24], [-4.94, 4.75, 48.53], [-3.41, 1.19, 48.55], [-6.67, -2.52, 49.23], [-5.04, 0.39, 46.96], [-7.13, 1.59, 47.06], [-5.61, -1.98, 47.09], [-6.59, 3.98, 46.95], [-6.8, -2.57, 45.0], [-3.77, 1.02, 44.95], [-5.33, 4.61, 44.95], [-8.36, 1.02, 44.98], [-6.57, 3.98, 42.96], [-5.59, -1.97, 42.96], [-7.13, 1.61, 42.96], [-5.05, 0.41, 42.96], [-8.37, 1.01, 40.94], [-5.33, 4.6, 40.94], [-3.8, 1.02, 40.95], [-6.85, -2.57, 40.95], [-5.04, 0.42, 38.93], [-7.13, 1.62, 38.93], [-5.6, -1.95, 38.93], [-6.59, 4.0, 38.93], [-6.84, -2.56, 36.92], [-3.8, 1.03, 36.91], [-5.35, 4.61, 36.92], [-8.39, 1.03, 36.92], [-6.58, 4.01, 34.9], [-5.6, -1.94, 34.9], [-7.14, 1.64, 34.91], [-5.06, 0.44, 34.9], [-8.36, 1.03, 32.88], [-5.32, 4.63, 32.91], [-3.79, 1.05, 32.91], [-6.83, -2.54, 32.88], [-5.06, 0.41, 30.89], [-7.18, 1.59, 30.78], [-5.61, -1.97, 30.82], [-6.6, 3.98, 30.9], [-6.71, -2.55, 28.71], [-3.45, 1.15, 29.24], [-4.97, 4.75, 29.31], [-8.24, 1.03, 28.58], [-13.31, -1.31, 49.24], [-10.07, 2.36, 48.53], [-8.53, -1.2, 48.55], [-11.79, -4.91, 49.23], [-10.16, -1.99, 46.96], [-12.25, -0.79, 47.06], [-10.73, -4.36, 47.09], [-11.71, 1.59, 46.95], [-11.92, -4.95, 45.0], [-8.9, -1.37, 44.95], [-10.45, 2.22, 44.95], [-13.48, -1.37, 44.98], [-11.7, 1.6, 42.96], [-10.71, -4.35, 42.96], [-12.26, -0.77, 42.96], [-10.18, -1.98, 42.96], [-13.49, -1.38, 40.94], [-10.46, 2.21, 40.94], [-8.93, -1.36, 40.95], [-11.97, -4.95, 40.95], [-10.17, -1.97, 38.93], [-12.25, -0.76, 38.93], [-10.73, -4.34, 38.93], [-11.72, 1.62, 38.93], [-11.96, -4.94, 36.92], [-8.93, -1.35, 36.91], [-10.47, 2.23, 36.92], [-13.51, -1.36, 36.92], [-11.71, 1.62, 34.9], [-10.72, -4.33, 34.9], [-12.27, -0.75, 34.91], [-10.19, -1.95, 34.9], [-13.51, -1.36, 32.9], [-10.45, 2.24, 32.92], [-8.93, -1.34, 32.92], [-11.97, -4.93, 32.88], [-10.2, -1.97, 30.93], [-12.3, -0.75, 30.85], [-10.79, -4.35, 30.8], [-11.75, 1.62, 30.93], [-11.8, -4.77, 28.61], [-8.62, -1.23, 29.29], [-10.07, 2.33, 29.37], [-13.28, -1.22, 28.67], [-3.06, 3.46, 49.24], [-15.19, -0.02, 48.53], [-13.66, -3.58, 48.55], [-1.54, -0.14, 49.23], [-15.29, -4.38, 46.96], [-2.0, 3.98, 47.06], [-0.48, 0.41, 47.09], [-16.84, -0.79, 46.95], [-1.67, -0.18, 45.0], [-14.02, -3.75, 44.95], [-15.58, -0.17, 44.95], [-3.24, 3.4, 44.98], [-16.82, -0.79, 42.96], [-0.46, 0.42, 42.96], [-2.01, 4.0, 42.96], [-15.3, -4.36, 42.96], [-3.25, 3.39, 40.94], [-15.58, -0.17, 40.94], [-14.05, -3.75, 40.95], [-1.72, -0.18, 40.95], [-15.29, -4.35, 38.93], [-2.0, 4.01, 38.93], [-0.48, 0.43, 38.93], [-16.84, -0.77, 38.93], [-1.71, -0.17, 36.92], [-14.05, -3.74, 36.91], [-15.6, -0.16, 36.92], [-3.27, 3.41, 36.92], [-16.83, -0.76, 34.9], [-0.47, 0.44, 34.9], [-2.02, 4.02, 34.91], [-15.31, -4.33, 34.9], [-3.23, 3.43, 32.86], [-15.6, -0.16, 32.85], [-14.06, -3.74, 32.9], [-1.69, -0.15, 32.85], [-15.32, -4.34, 30.87], [-2.03, 4.06, 30.78], [-0.47, 0.41, 30.76], [-16.78, -0.73, 30.74], [-1.56, -0.15, 28.61], [-13.66, -3.48, 29.33], [-15.33, 0.02, 28.82], [-3.09, 3.43, 28.63]], "largest_force_eV_per_A": 0.06}, "run_times": ["structure search with the learned potential PET-MAD and D3 (240 atoms): 722 s on 16 vCPUs (AMD EPYC).", "r²SCAN+rVV10 potentials and edges of a bulk crystal in our DFT code, 2 runs (4 to 12 atoms): 7 to 8 s each on 16 vCPUs (AMD EPYC, Intel Xeon).", "HSE06 band edges of a bulk crystal in our DFT code, 2 runs (4 to 12 atoms): 9 to 19 s each on 16 vCPUs (AMD EPYC).", "r²SCAN+rVV10 relaxation of a slab in our DFT code, 3 runs (108 to 240 atoms): 92 to 4,497 s each on 16 vCPUs (AMD EPYC, Intel Xeon).", "r²SCAN+rVV10 single point of a slab in our DFT code (240 atoms): 291 s on 60 vCPUs (Intel Xeon).", "r²SCAN+rVV10 single point of a slab in our DFT code, 2 runs (108 to 132 atoms): 82 to 248 s each on 16 vCPUs (AMD EPYC, Intel Xeon)."]}